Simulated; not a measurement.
{"step": "SiH2OCH(CH3)2* → SiHOCH(CH3)2* + H*", "face": "C49-TiSi₂(021)", "method": "r²SCAN+rVV10 single points in two plane-wave PAW programs, our DFT code and VASP 6.6.1 (at 600 eV, mostly on its GW or hard potentials, with real-space projectors and from a rough start in RPBE), on a saddle and the minima on its two sides, as rev-vdW-DF2 made them from a learned potential's path. They share the slab of 90 atoms, the k-mesh and the smearing. Both values are without spin, so that they can be compared. rev-vdW-DF2 found no moment at the saddle, though r²SCAN may have a lower, magnetic state. The minima needn't be the lowest states of the reactants and products, and a star marks what is adsorbed. This tests the programs, and says nothing of the functional's own error.", "bonded": {"before": "Si to 1 Si and 1 Ti; H to 1 Ti", "top": "Si to 1 Si and 1 Ti; H to 1 Si and 1 Ti", "after": "Si to 2 Si and 1 Ti; H to 1 Si and 1 Ti"}, "top_above_the_minimum_before_it_eV": {"our DFT code": 0.538, "VASP": 0.539, "difference": "0.001 eV, 0.2% of their mean size"}, "top_above_the_minimum_after_it_eV": {"our DFT code": 0.05, "VASP": 0.052, "difference": "0.002 eV, of values near zero"}, "run_times": ["r²SCAN+rVV10 single point on a slab in our DFT code, with a search for lower electronic states, 3 runs (104 atoms): 383 to 572 s each on 16 vCPUs (Intel Xeon)."]}